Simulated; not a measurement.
{"formula": "RaSn(BO3)2", "space_group": "R-3", "property": "band gap", "method": {"name": "HSE06, without phonons or spin–orbit coupling, but for the values that name the coupling", "program": "dft", "known_error": "In our tests on crystals other than halides to which it gave 4 to 6 eV, HSE06 missed 14 measured band gaps by 0.4 eV on average, nearly always too narrow, and 28 edges of absorption by as much, either way."}, "notes": ["HSE06's band edges were sought on its k-mesh, at points where the ground state's bands lie at or near their edges, and where its own levels pointed to a narrower gap. So a place that symmetry doesn't fix is usually taken from those bands, and is only rough.", "The change that spin–orbit coupling makes to the gap is from HSE06 made self-consistent with it.", "Coordinates of k are in the reciprocal axes of the conventional cell.", "The remaining notes are on the crystal's structure and ground state.", "Nearly all the compounds of Ra from which the hull is built are copies of like elements' compounds, so a missing competing phase is likelier than usual."], "values": {"band_gap_eV": 5.5, "gap_type": "indirect", "valence_top_at": "near k = (0.02, 0.24, 0.54)", "conduction_bottom_at": "Γ", "least_direct_gap_eV": 5.66, "least_direct_gap_at": "Γ", "band_gap_with_spin_orbit_eV": 5.48, "least_direct_gap_with_spin_orbit_eV": 5.64}, "structure": {"cell": {"a": 5.085, "c": 17.922}, "sites": [["Ra", "3a", 0, 0, 0], ["Sn", "3b", 0, 0, 0.5], ["B", "6c", 0, 0, 0.2302], ["O", "18f", 0.0325, 0.4446, 0.9011]], "relaxed_in": "r²SCAN", "starting_structure": "a guess, made by putting other elements into another crystal's structure, with its cell estimated from like compounds, by learned potentials and a fit to DFT's volumes"}, "ground_state": {"method": "r²SCAN", "program": "dft", "energy_above_hull_meV_per_atom": 0, "band_gap_eV": 4.37, "band_gap_with_spin_orbit_eV": 4.36, "magnetic_order": "none"}, "run_times": {"this_property": ["HSE06 single point with band energies, 2 runs (10 atoms): 6 s (32 k-points, bands at 1 k-point) and 17 s (50 k-points, bands at 3 k-points) on 16 vCPUs.", "HSE06+SOC single point with band energies (10 atoms, 32 k-points, bands at 1 k-point): 2.0 min on 32 vCPUs (Intel Xeon).", "Together these used 70 vCPU-minutes."]}}